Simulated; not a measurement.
{"series": "Local modes of Si on a site of Ge paired with another defect, in rutile GeO₂", "what_changes": "the partner, with the pair's charge", "about": "These values are gathered from the members' own records, and the series may have further members that aren't given here. A pair of members is compared in the methods that have both. The methods disagree on it if two put it in opposite orders, each by more than any stated margin, and it's otherwise too close to tell if one is within that margin. Signs are counted likewise. A percentage is null where the mean size is within the margin. Agreement between methods doesn't show that they're right.", "quantities": [{"quantity": "the harmonic wavenumber of the highest local vibrational mode of the defect's light atoms and their neighbours, in cm⁻¹", "methods_and_checks": ["Plane-wave PAW DFT in VASP, by finite displacements, in cells of 64 to 224 sites. Each method relaxes the defect itself, on one fixed lattice. A mode counts as local only outside the host's phonon bands, so a defect with none may still vibrate faster than one whose mode lies in a gap between them. Another method's value is for the mode that is highest in r²SCAN, though it may not be that method's own highest. It's r²SCAN's value times their ratio, which may be from a smaller cell or fewer k-points. A small v is a vacancy. For modes of heavier atoms, r²SCAN passed a check against 45 measured lines in semiconductors, with none in an oxide. It found no mode for one. Its harmonic values of the rest were 2.0% off on average and 9% at worst, and its changes between defects in one host were 8% off, with the right sign in 269 of the 270 that were over 3%. HSE06 was about 2% off, and PBEsol and RPBE 3 to 4% too low."], "members": [{"member": "Si_Ge–v_Ge(-2)", "note": "In r²SCAN no such mode was found."}, {"member": "Si_Ge–v_Ge(-4)", "note": "In r²SCAN it lies 13% above the host's phonon bands. It's mostly a motion of the atoms about the light ones.", "r²SCAN": 976.0, "HSE06": 984.0, "PBEsol": 952.0, "RPBE": 959.0}, {"member": "Si_Ge–v_O(+2)", "note": "In r²SCAN it lies 11% above the host's phonon bands. The light atom with the largest share is Si (14%), which is nearest to O at 1.66 Å and O at 1.76 Å.", "r²SCAN": 955.0, "HSE06": 957.0, "PBEsol": 930.0, "RPBE": 936.0}, {"member": "Si_Ge–v_O(0)", "note": "In r²SCAN it lies 8% above the host's phonon bands. The light atom with the largest share is Si (11%), which is nearest to O at 1.67 Å and O at 1.76 Å.", "r²SCAN": 929.0, "HSE06": 930.0, "PBEsol": 900.0, "RPBE": 909.0}, {"member": "F_O–Si_Ge(+1)", "note": "In r²SCAN it lies 4% above the host's phonon bands, but so near them that the longest longitudinal optical waves, which the cell lacks, may reach it. It's mostly a motion of the atoms about the light ones.", "r²SCAN": 901.0, "HSE06": 900.0, "PBEsol": 871.0, "RPBE": 884.0}, {"member": "Al_Ge–Si_Ge(-1)", "note": "In r²SCAN no such mode was found."}, {"member": "Ga_Ge–Si_Ge(-1)", "note": "In r²SCAN no such mode was found."}, {"member": "As_Ge–Si_Ge(-1)", "note": "In r²SCAN it lies in the gap between the host's phonon bands, from 471 to 502 cm⁻¹, but so near them that the longest longitudinal optical waves, which the cell lacks, may reach it. The light atom with the largest share is Si (10%), which is nearest to O at 1.73 Å and O at 1.73 Å.", "r²SCAN": 486.0, "HSE06": 479.0, "PBEsol": 476.0, "RPBE": 482.0}, {"member": "Sb_Ge–Si_Ge(+1)", "note": "In r²SCAN no such mode was found."}], "agreement": {"margin": 10.0, "all methods": {"on_each_member's_sign": {"agree": 5, "disagree": 0}, "on_each_pair's_order": {"agree": 10, "disagree": 0}}, "HSE06 against r²SCAN": {"on_each_member's_sign": {"agree": 5, "disagree": 0}, "on_each_pair's_order": {"agree": 10, "disagree": 0}, "mean_difference": 0.6, "mean_absolute_difference_as_percent_of_the_mean_size": 0.4, "mean_absolute_difference_in_changes_between_members_as_percent_of_their_mean_size": 3.2}, "PBEsol against r²SCAN": {"on_each_member's_sign": {"agree": 5, "disagree": 0}, "on_each_pair's_order": {"agree": 10, "disagree": 0}, "mean_difference": -23.6, "mean_absolute_difference_as_percent_of_the_mean_size": 2.8, "mean_absolute_difference_in_changes_between_members_as_percent_of_their_mean_size": 4.4}, "RPBE against r²SCAN": {"on_each_member's_sign": {"agree": 5, "disagree": 0}, "on_each_pair's_order": {"agree": 10, "disagree": 0}, "mean_difference": -15.4, "mean_absolute_difference_as_percent_of_the_mean_size": 1.8, "mean_absolute_difference_in_changes_between_members_as_percent_of_their_mean_size": 3.3}}}]}